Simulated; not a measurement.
{"property": "segregation of a dopant, solute or vacancy to a planar fault", "host": "AlAs", "host_structure": "zinc-blende", "fault": "antiphase boundary on (1 1 0)", "guest": "Ga on a site of Al, neutral", "series": ["Guests on sites of Al at the antiphase boundary on (1 1 0) in zinc-blende AlAs"], "definition": "A segregation energy is that of the cell with the guest at a site, less that with it at the reference, 9.1 Å from the fault's middle. A negative one means that the fault binds the guest. The two elements change places across the boundary, so that as built like atoms bond, as many of each. As the clean fault relaxed, its two sides moved 0.4 Å sideways from the ideal structure's. The record is for this charge alone, which needn't be the stable one.", "method": "r²SCAN, with plane waves and PAW, in a fixed periodic cell of 216 sites, in which the faults lie 18 Å apart and the guest 11.4 Å from its images. The learned potential PET-MAD, which knows no charge, relaxed 20 starts, with the guest or its neighbours pushed off each site. r²SCAN relaxed every atom, from each ideal site, shaken and without symmetry. The plane waves faded out smoothly about a cutoff of 390 eV, with Gaussian smearing of 0.01 eV, and energies are taken to zero width. The k-mesh was 2×2×1, shifted off Γ. The DFT code's search for lower electronic states ran on each final structure, and included magnetic ones. HSE06 and PBEsol repeated the main sites as single points on r²SCAN's structures, at 300 and 300 eV. The structures were scaled by 0.999 for PBEsol, which brings the pure host to that functional's own volume. There is no spin–orbit coupling, and no vibration or temperature. Neighbours are listed out to 3.00 Å, or to 1.22 times the nearest one's distance if that is more.", "known_errors": "No segregation energy has been checked against a measurement. Wider or longer cells moved ten guests' energies by 0.003 eV (3%) on average, and at most by 0.019. A search with about three times the starts, and harder shakes, changed one of 32 cases drawn at random by over 0.01 eV: an interstitial H, by 0.08. None of those guests had a lone pair.", "segregation_energy_on_the_site_nearest_the_fault's_middle_eV": {"r2SCAN": -0.387, "HSE06": -0.335, "PBEsol": -0.336}, "agreement": "The methods agree on the sign. They span 0.052, or 15% of their mean size.", "sites": [{"height_ang": -0.99, "segregation_energy_eV": {"r2SCAN": -0.387, "HSE06": -0.335, "PBEsol": -0.336}, "r2SCAN": {"without_the_guest": {"neighbours_ang": "1 As at 2.462, 2 As at 2.484, 1 Al at 2.539"}, "neighbours_ang": "1 As at 2.473, 1 Al at 2.474, 2 As at 2.492", "move_off_the_site_ang": 0.08, "gap_on_a_mesh_that_misses_the_band_edges_eV": 1.58}}, {"height_ang": -3.05, "segregation_energy_eV": {"r2SCAN": -0.018, "HSE06": -0.015, "PBEsol": -0.016}, "r2SCAN": {"without_the_guest": {"neighbours_ang": "2 As at 2.451, 1 As at 2.470, 1 As at 2.492"}, "neighbours_ang": "2 As at 2.455, 1 As at 2.474, 1 As at 2.489", "move_off_the_site_ang": 0.0, "gap_on_a_mesh_that_misses_the_band_edges_eV": 1.57}}, {"height_ang": -5.09, "segregation_energy_eV": {"r2SCAN": -0.006}, "r2SCAN": {"without_the_guest": {"neighbours_ang": "1 As at 2.444, 3 As at 2.457"}, "neighbours_ang": "1 As at 2.446, 1 As at 2.454, 2 As at 2.460", "move_off_the_site_ang": 0.0, "gap_on_a_mesh_that_misses_the_band_edges_eV": 1.57}}, {"height_ang": -7.07, "segregation_energy_eV": {"r2SCAN": 0.001}, "r2SCAN": {"without_the_guest": {"neighbours_ang": "2 As at 2.458, 2 As at 2.467"}, "neighbours_ang": "2 As at 2.461, 2 As at 2.470", "move_off_the_site_ang": 0.0, "gap_on_a_mesh_that_misses_the_band_edges_eV": 1.58}}, {"height_ang": 9.09, "role": "the reference", "stands_at_eV": 0.0, "r2SCAN": {"without_the_guest": {"neighbours_ang": "2 As at 2.453, 2 As at 2.460"}, "neighbours_ang": "2 As at 2.455, 2 As at 2.462", "move_off_the_site_ang": 0.0, "gap_on_a_mesh_that_misses_the_band_edges_eV": 1.58}}], "relaxation_volume_at_the_reference_from_the_cell's_pressure_r2SCAN_ang3": -0.2, "clean_fault_r2SCAN": {"energy_mJ_per_m2": 978, "expansion_along_the_normal_ang": 0.1, "volume_for_each_site_ang3": 23.02}, "perfect_crystal_r2SCAN": {"space_group": "F-43m (216)", "unstrained_cell_to_which_the_indices_refer": {"a_ang": 5.679, "b_ang": 5.679, "c_ang": 5.679, "alpha": 90.0, "beta": 90.0, "gamma": 90.0}, "bulk_modulus_at_fixed_shape_and_sites_GPa": 76, "unstrained_gap_eV": 1.81}, "structures_r2SCAN": {"about": "The atoms are those nearest the guest, in Å from it, with z along the fault's normal.", "cell_ang": [[0.0, 11.358, 0.0], [-12.047, 0.0, 0.0], [0.0, 0.0, 36.341]], "at_a_height_of_-0.99_ang": ["Ga 0.000 0.000 0.000", "As 0.000 -1.229 -2.146", "Al 0.000 -1.543 1.933", "As 1.991 1.492 -0.146", "As -1.990 1.492 -0.146", "As -2.008 2.680 2.008", "As 2.009 2.680 2.008", "Al 2.005 -2.634 -2.116", "Al -2.004 -2.634 -2.116", "Al 4.012 0.053 -0.062", "Al -4.012 0.053 -0.062", "As 0.000 -0.248 4.019", "As 2.010 -2.992 2.004", "As -2.010 -2.993 2.004", "Al 0.000 0.181 -4.142", "Al 2.002 3.032 -2.107", "Al -2.001 3.032 -2.107"], "at_the_reference": ["Ga 0.000 0.000 0.000", "As 0.000 1.421 -2.002", "As 0.000 1.421 2.002", "As 2.010 -1.422 0.000", "As -2.010 -1.422 0.000", "Al 0.000 -0.005 -3.998", "Al 0.000 -0.004 3.998", "Al 4.015 0.001 0.000", "Al -4.015 0.002 0.000", "Al 2.009 2.837 -2.013", "Al -2.008 2.837 -2.013", "Al 2.008 2.838 2.014", "Al -2.008 2.838 2.015", "Al 2.007 -2.839 -2.016", "Al 2.006 -2.840 2.016", "Al -2.005 -2.839 -2.016", "Al -2.005 -2.839 2.017"]}, "run_times": ["r²SCAN relaxation of the perfect crystal, in the DFT code (2 atoms): 7 s on 8 vCPUs (AMD EPYC).", "a search of a boundary's structures on the learned potential PET-MAD (36 atoms): 32 s on 16 vCPUs (AMD EPYC).", "r²SCAN relaxation of a fault, with single points of it and of the perfect crystal, in the DFT code (36 atoms): 266 s on 16 vCPUs (AMD EPYC).", "a search of a guest's sites and forms on the learned potential PET-MAD (216 atoms): 113 s on 16 vCPUs (AMD EPYC).", "r²SCAN runs of the wide cell without a guest, in the DFT code, 2 runs (216 atoms): 43 to 139 s each on 16 vCPUs (AMD EPYC, AMD EPYC 9755).", "r²SCAN relaxation and single point of a guest at one site, in the DFT code, 5 runs (216 atoms): 422 to 810 s each on 16 vCPUs (AMD EPYC, Intel Xeon).", "HSE06 single points on r²SCAN's structures, in the DFT code (216 atoms): 2,851 s on 32 vCPUs (AMD EPYC 9755).", "PBEsol search for the perfect crystal's volume, in the DFT code (2 atoms): 4 s on 8 vCPUs (AMD EPYC).", "PBEsol single points on r²SCAN's structures, in the DFT code, 3 runs (216 atoms): 182 to 308 s each on 16 vCPUs (AMD EPYC 9755, Intel Xeon 6975P-C)."]}